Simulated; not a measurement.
{"formula": "Li3Mg2SbS6", "space_group": "C2/m", "property": "effective masses", "method": {"name": "r²SCAN without spin–orbit coupling or phonons, as the bare bands' conductivity masses, averaged over each edge's carriers at 300 K", "program": "The DFT code and BoltzTraP2 26.3.1", "known_error": "In our tests against HSE06 with spin–orbit coupling, r²SCAN's mean masses were 8% off for the electrons of 12 semiconductors and 13% off for the holes of nine, which were mostly too light."}, "notes": ["A carrier's mass is the harmonic mean over directions.", "The distance to the next band is the least at one k-point, among the states within 0.1 eV of the edge.", "Coordinates of k are in the reciprocal axes of the conventional cell.", "The remaining notes are on the crystal's structure and ground state.", "The gap in r²SCAN is typically 20 to 30% too narrow, by our tests."], "values": {"electron_mass_mₑ": 0.89, "electron_masses_by_direction_mₑ": {"at 3° from the normal to the bc plane": 0.69, "along b": 0.82, "at 3° from c": 1.4}, "electron_density_of_states_mass_mₑ": 1.4, "effective_density_of_conduction_states_at_300_K_per_cm3": 4.3e+19, "conduction_bottom_at": "near k = (0.64, 0, −0.5)", "distance_to_the_next_conduction_band_eV": 2.95, "hole_mass_mₑ": 1.0, "hole_masses_by_direction_mₑ": {"at 12° from [101]": 0.78, "at 12° from [10−1]": 1.2, "along b": 1.2}, "hole_density_of_states_mass_mₑ": 3.3, "effective_density_of_valence_states_at_300_K_per_cm3": 1.5e+20, "valence_top_at": "zone-boundary point k = (0, 1, 0)", "distance_to_the_next_valence_band_eV": 0.02}, "structure": {"cell": {"a": 6.375, "b": 11.073, "c": 6.455, "beta": 108.94}, "sites": [["Li", "2a", 0, 0, 0], ["Li", "4g", 0, 0.3507, 0], ["Mg", "4h", 0, 0.1684, 0.5], ["Sb", "2d", 0, 0.5, 0.5], ["S", "4i", 0.2529, 0, 0.7326], ["S", "8j", 0.2375, 0.3399, 0.739]], "relaxed_in": "r²SCAN", "starting_structure": "a guess, made by putting other elements into another crystal's structure, and relaxing or resizing it with learned potentials"}, "ground_state": {"method": "r²SCAN", "program": "dft", "energy_above_hull_meV_per_atom": 16, "magnetic_order": "none"}, "run_times": {"this_property": ["r²SCAN single point with band energies, 5 runs (12 atoms, 36 k-points): from 5 s (bands at 282 k-points) to 38 s (bands at 320 k-points) on 16 vCPUs, summing to 70 s.", "r²SCAN single point with band energies (12 atoms, 36 k-points, bands at 1 k-point): 8 s on 4 vCPUs (Intel Xeon).", "BoltzTraP2, band interpolation and Boltzmann transport (12 atoms, 6 bands, 581 irreducible k-points): 8 s on 4 vCPUs (Intel Xeon).", "Together these used 20 vCPU-minutes."]}}